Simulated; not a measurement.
{"material": "Pm-3m ZrRu(110) on Pm-3m LaAlO₃(110)", "family": "metals on semiconductors and insulators", "design": {"substrate": "LaAlO3 Pm-3m", "film": "ZrRu", "fit": 1}, "method": "One abrupt interface between two stoichiometric slabs in vacuum, at 0 K, with the film strained to the substrate. Indices are on the axes of each space group's standard setting. Each crystal was relaxed beforehand in r²SCAN+rVV10 in VASP. The learned potential PET-MAD ranked its faces and endings, and with D3 chose the arrangement, and but for magnetic metals and some other magnets set the film's thinning and inner displacements and each slab's far face, which DFT holds as they are. r²SCAN+rVV10 in our DFT code (PAW, 480 eV, dipole correction) relaxed up to 6 Å on each side of the interface, and the same atoms of each slab alone, for up to three pairs of endings. The values are those of the pair with the highest work of separation less the cost of its two cuts, which is the potential's less what the bare slabs gain in DFT. Band edges are those of the unstrained bulk crystals in HSE06, plus any spin–orbit shift from r²SCAN in VASP, lined up by the atoms' potentials in each slab's middle, and followed to the interface along any field there.", "check_against_measurements": {"summary": "The barriers were compared with published measurements on 249 pairs, whatever face was measured and with a pair's two barriers related by its measured gap, and were 0.45 eV off for electrons and 0.53 for holes (root mean square), with the largest misses on wide gaps. Their differences between two substrates under one metal beat predicting none, though for electrons only narrowly without the gaps of over 5 eV, but those between two metals on one substrate didn't: they were 0.44 eV off against 0.38, though 70% of those measured at 0.2 eV or more had the right sign. The works were compared with those of 62 pairs, mostly from liquid drops on ceramics or glass and then raised by 28% (the median by which the solid metals' calculated surface energies exceed their liquids' measured surface tensions), and were 0.76 J/m² too high on average, most of all on nitrides, SiC and diamond, and their differences were worse than predicting none (1.04 against 0.54 J/m²). The dipole is unchecked. Where two metals' barriers were calculated to differ by 0.65 eV or more, the measured difference was typically a third of that, so a ranking of metals is the calculation's, and may not hold in real contacts. The 25 electron barriers that were calculated at 0.6 eV or less, with 1.5 eV or more for holes, were 0.5 eV too low on average. About a fifth of the library was added after this comparison: most of its magnets, ordered alloys and semimetals, every crystal of over 24 atoms, and those with Pr, Nd or a noble gas. Eleven electron barriers with those metals, seven of them Cr's, were then 0.77 eV off, or 0.43 without Cr on BN, which was 2.2 eV too low. Three more were stopped unfinished.", "properties": {"electron barrier": {"bar": "missed, with an error in a change of substrate of 0.63 eV, against a bar of 0.40 and 1.31 for predicting no change", "least_change_taken_as_resolved": "0.65 eV"}, "hole barrier": {"bar": "missed, with an error in a change of substrate of 0.80 eV, against a bar of 0.40 and 1.71 for predicting no change", "least_change_taken_as_resolved": "0.8 eV"}}, "failed": {"a barrier's change between two metals on one substrate": "an error of 0.44 eV, against a bar of 0.40 and 0.38 for predicting no change", "work of separation": "an error in a change of 1.04 J/m², against a bar of 0.45 and 0.54 for predicting no change"}}, "known_limit": "Against measurements of liquid metals on crystals with a gap, this method's works of separation did worse than predicting no change. They are those of ideal, clean faces, and can be many times the measured ones, above all on diamond, SiC and nitrides.", "warnings": ["Nothing tests how far the two crystals would react in time, or whether this interface could be grown. Other faces, endings or oxygen contents can give very different values."], "caution": "Some of these results are doubtful; see the notes after them.", "substrate": {"formula": "LaAlO3", "space_group": "Pm-3m", "lattice_lengths_A": [3.775, 3.775, 3.775], "face": "(110)", "cells_in_the_ending": 1, "outer_planes_before_relaxing": "O, LaAlO at 1.3 Å, O₂ at 2.7 Å (the cut goes through a plane of O₂, and leaves it partly filled, with O)", "on_the_relaxed_bare_face": "each element's outermost atom lies at a depth of 0.0 Å for O, 0.9 Å for La and 1.1 Å for Al", "hse06_gap_eV": 4.87, "r2scan_rvv10_gap_without_spin_orbit_coupling_eV": 4.0, "spin_orbit_coupling_included": true, "bare_ionisation_energy_eV": 7.39, "bare_electron_affinity_eV": 2.53}, "film": {"formula": "ZrRu", "space_group": "Pm-3m", "lattice_lengths_A": [3.254, 3.254, 3.254], "face": "(110)", "cells_in_the_ending": 1, "outer_planes_before_relaxing": "ZrRu, ZrRu at 2.3 Å", "on_the_relaxed_bare_face": "each element's outermost atom lies at a depth of 0.0 Å for Zr and 0.2 Å for Ru", "note": "The lattice lengths are the unstrained crystal's, and the bare levels the strained film's.", "bare_work_function_eV": 4.28}, "fit": "4 cells of ZrRu(110) on 3 of LaAlO₃(110), with [001] along [1-11], in 60.5 Å² and 145 atoms; the film is strained by +0.5% and +0.5% in the plane and −0.4% along its normal", "values": {"electron_barrier_eV": 0.78, "hole_barrier_eV": 4.09, "work_of_separation_J_per_m2": 1.94, "shortest_distance_across_A": 2.03, "interface_dipole_eV": 0.98}, "standard_errors": {}, "definitions": {"electron_barrier_eV": "The substrate's conduction edge less the Fermi level.", "hole_barrier_eV": "The Fermi level less the substrate's valence edge.", "work_of_separation_J_per_m2": "The energy to part the interface into two relaxed slabs, with the film still strained.", "shortest_distance_across_A": "The shortest distance between an atom of the substrate and one of the film.", "interface_dipole_eV": "How far joining raises the film's levels against the substrate's, from where a common vacuum level puts them."}, "search": ["the learned potential PET-MAD, with D3's dispersion, relaxed 32 placings, and has a work of separation of 2.27 J/m² for this one", "LaAlO₃ ends, before relaxing and in one cell of its face, in O, LaAlO at 1.3 Å, O₂ at 2.7 Å (the cut goes through a plane of O₂, and leaves it partly filled, with O)", "ZrRu ends, before relaxing and in one cell of its face, in ZrRu, ZrRu at 2.3 Å"], "other_endings": [], "bonding": "shortest distance across 2.03 Å (Zr–O, the film's atom first); contacts within 1.17 times their covalent radii and 0.7 Å of both atoms' shortest: Zr–O 8.3 per nm² at 2.03–2.46 Å, Ru–O 3.3 per nm² at 2.21–2.27 Å, Ru–La 3.3 per nm² at 3.57 Å", "structure": {"cell_A": [[3.775, 5.338, 0.0], [-7.55, 5.338, 0.0], [0.0, 0.0, 43.2]], "symbols": "O La Al O O O La Al O O O La Al O O O La Al O O O La Al O O O La Al O O O La Al O O O La Al O O O La Al O O O La Al O O O La Al O O O La Al O O O La Al O O O La Al O O O La Al O O O La Al O O O La Al O O O La Al O O O La Al O O O La Al O O O La Al O O Zr Ru Zr Ru Zr Ru Zr Ru Zr Ru Zr Ru Zr Ru Zr Ru Zr Ru Zr Ru Zr Ru Zr Ru Zr Ru Zr Ru Zr Ru Zr Ru Zr Ru Zr Ru Zr Ru Zr Ru", "substrate_atoms": 105, "positions_from_the_learned_potential_A": [[-5.66, 4.32, 7.01], [-3.77, 10.61, 7.98], [-1.89, 8.16, 8.09], [-3.77, 7.87, 7.91], [-1.89, 6.62, 9.22], [-1.89, 9.23, 9.54], [-3.78, 7.99, 10.72], [-5.66, 5.34, 10.7], [0.0, 0.02, 10.7], [-5.66, 4.06, 12.1], [-1.89, 6.72, 11.99], [-3.77, 5.34, 13.37], [-1.89, 8.01, 13.37], [-3.77, 8.01, 13.37], [-1.89, 6.67, 14.71], [-5.66, 4.0, 14.71], [-3.77, 8.01, 16.04], [-1.89, 5.34, 16.04], [-3.77, 5.34, 16.04], [-1.89, 9.34, 17.38], [-1.89, 6.67, 17.38], [-3.77, 5.34, 18.71], [-1.89, 8.01, 18.71], [-3.77, 8.01, 18.71], [-1.88, 6.71, 20.12], [-5.66, 4.02, 20.06], [-3.73, 7.99, 21.34], [-1.91, 5.31, 21.4], [-3.77, 5.4, 21.38], [-5.54, 3.92, 22.7], [-1.8, 6.56, 22.92], [-3.81, 5.32, 24.18], [-1.95, 8.05, 24.16], [-3.76, 7.92, 23.85], [-5.91, 4.31, 25.25], [1.89, 4.32, 7.01], [0.0, 5.28, 7.98], [1.89, 2.82, 8.09], [0.0, 2.53, 7.91], [-5.66, 6.62, 9.22], [1.89, 3.9, 9.54], [-0.0, 2.65, 10.72], [1.89, 5.34, 10.7], [0.0, 5.36, 10.7], [1.89, 4.06, 12.1], [-5.66, 6.72, 11.99], [0.0, 0.0, 13.37], [1.89, 2.67, 13.37], [0.0, 2.67, 13.37], [-5.66, 6.67, 14.71], [1.89, 4.0, 14.71], [0.0, 2.67, 16.04], [-5.66, 5.34, 16.04], [0.0, 0.0, 16.04], [1.89, 4.0, 17.38], [-5.66, 6.67, 17.38], [0.0, 0.0, 18.71], [-5.66, 8.01, 18.71], [0.0, 2.67, 18.71], [-5.67, 6.7, 20.1], [1.9, 4.01, 20.06], [-0.04, 2.68, 21.32], [-5.63, 5.33, 21.39], [0.01, 0.01, 21.42], [1.91, 4.03, 22.72], [-5.69, 6.59, 22.84], [-0.03, 0.09, 23.91], [-5.62, 8.05, 23.93], [0.03, 2.66, 23.91], [2.12, 3.53, 25.55], [-1.89, 4.32, 7.01], [-3.77, 5.28, 7.98], [-1.89, 2.82, 8.09], [0.0, 7.87, 7.91], [1.89, 6.62, 9.22], [-1.89, 3.9, 9.54], [-0.0, 7.99, 10.72], [-1.89, 5.34, 10.7], [-3.77, 5.36, 10.7], [-1.89, 4.06, 12.1], [-1.89, 1.38, 11.99], [0.0, 5.34, 13.37], [-1.89, 2.67, 13.37], [-3.77, 2.67, 13.37], [-1.89, 1.33, 14.71], [-1.89, 4.0, 14.71], [-0.0, 8.01, 16.04], [1.89, 5.34, 16.04], [0.0, 5.34, 16.04], [-1.89, 4.0, 17.38], [-1.89, 1.33, 17.38], [0.0, 5.34, 18.71], [-1.89, 2.67, 18.71], [-0.0, 8.01, 18.71], [-1.88, 1.36, 20.11], [-1.9, 4.03, 20.01], [-0.01, 8.0, 21.36], [1.88, 5.33, 21.37], [-0.01, 5.3, 21.38], [-1.99, 3.85, 22.59], [1.81, 6.62, 22.87], [-0.02, 5.23, 23.97], [-1.87, 2.68, 24.15], [-0.06, 7.79, 24.51], [-1.89, 4.28, 24.98], [0.04, 7.11, 36.19], [-0.9, 1.76, 35.94], [1.93, 5.77, 33.88], [-2.79, 3.1, 33.87], [0.04, 7.1, 31.56], [-0.91, 1.76, 31.56], [1.93, 5.8, 29.18], [-2.8, 3.11, 29.25], [0.04, 7.22, 26.75], [-0.87, 1.6, 27.03], [-3.73, 9.78, 36.19], [-4.67, 4.43, 35.94], [-1.84, 8.44, 33.88], [-6.57, 5.76, 33.87], [-3.74, 9.77, 31.56], [-4.68, 4.43, 31.56], [-1.83, 8.41, 29.26], [-6.57, 5.74, 29.27], [-3.73, 9.6, 26.91], [-4.71, 4.39, 27.14], [-1.85, 4.44, 36.19], [0.99, 4.43, 35.94], [0.04, 3.1, 33.88], [-0.9, 5.76, 33.87], [-1.85, 4.43, 31.56], [0.98, 4.43, 31.56], [0.03, 3.11, 29.25], [-0.88, 5.79, 29.28], [-1.79, 4.49, 26.99], [0.9, 4.53, 27.09], [-5.62, 7.11, 36.19], [-2.79, 7.1, 35.94], [-3.73, 5.77, 33.88], [-4.68, 8.43, 33.87], [-5.62, 7.1, 31.56], [-2.79, 7.1, 31.56], [-3.74, 5.77, 29.27], [-4.71, 8.41, 29.22], [-5.72, 7.11, 26.97], [-2.77, 7.02, 27.15]], "relaxed_positions_A": [[-5.66, 4.32, 7.01], [-3.77, 10.61, 7.98], [-1.89, 8.16, 8.09], [-3.77, 7.87, 7.91], [-1.89, 6.62, 9.22], [-1.89, 9.23, 9.54], [-3.78, 7.99, 10.72], [-5.66, 5.34, 10.7], [0.0, 0.02, 10.7], [-5.66, 4.06, 12.1], [-1.89, 6.72, 11.99], [-3.77, 5.34, 13.37], [-1.89, 8.01, 13.37], [-3.77, 8.01, 13.37], [-1.89, 6.67, 14.71], [-5.66, 4.0, 14.71], [-3.77, 8.01, 16.04], [-1.89, 5.34, 16.04], [-3.77, 5.34, 16.04], [-1.89, 9.34, 17.38], [-1.89, 6.67, 17.38], [-3.77, 5.34, 18.71], [-1.89, 8.01, 18.71], [-3.77, 8.01, 18.71], [-1.88, 6.71, 20.1], [-5.67, 4.03, 20.02], [-3.73, 7.98, 21.37], [-1.9, 5.31, 21.4], [-3.77, 5.4, 21.36], [-5.56, 3.91, 22.67], [-1.8, 6.56, 22.89], [-3.79, 5.33, 24.18], [-1.94, 8.06, 24.17], [-3.78, 7.93, 23.85], [-5.89, 4.32, 25.24], [1.89, 4.32, 7.01], [0.0, 5.28, 7.98], [1.89, 2.82, 8.09], [0.0, 2.53, 7.91], [-5.66, 6.62, 9.22], [1.89, 3.9, 9.54], [-0.0, 2.65, 10.72], [1.89, 5.34, 10.7], [0.0, 5.36, 10.7], [1.89, 4.06, 12.1], [-5.66, 6.72, 11.99], [0.0, 0.0, 13.37], [1.89, 2.67, 13.37], [0.0, 2.67, 13.37], [-5.66, 6.67, 14.71], [1.89, 4.0, 14.71], [0.0, 2.67, 16.04], [-5.66, 5.34, 16.04], [0.0, 0.0, 16.04], [1.89, 4.0, 17.38], [-5.66, 6.67, 17.38], [0.0, 0.0, 18.71], [-5.66, 8.01, 18.71], [0.0, 2.67, 18.71], [-5.67, 6.71, 20.09], [1.9, 4.03, 20.03], [-0.03, 2.68, 21.35], [-5.63, 5.33, 21.39], [0.01, 0.02, 21.39], [1.91, 4.03, 22.7], [-5.69, 6.59, 22.84], [-0.03, 0.08, 23.93], [-5.63, 8.08, 23.93], [0.04, 2.67, 23.89], [2.1, 3.59, 25.56], [-1.89, 4.32, 7.01], [-3.77, 5.28, 7.98], [-1.89, 2.82, 8.09], [0.0, 7.87, 7.91], [1.89, 6.62, 9.22], [-1.89, 3.9, 9.54], [-0.0, 7.99, 10.72], [-1.89, 5.34, 10.7], [-3.77, 5.36, 10.7], [-1.89, 4.06, 12.1], [-1.89, 1.38, 11.99], [0.0, 5.34, 13.37], [-1.89, 2.67, 13.37], [-3.77, 2.67, 13.37], [-1.89, 1.33, 14.71], [-1.89, 4.0, 14.71], [0.0, 8.01, 16.04], [1.89, 5.34, 16.04], [0.0, 5.34, 16.04], [-1.89, 4.0, 17.38], [-1.89, 1.33, 17.38], [0.0, 5.34, 18.71], [-1.89, 2.67, 18.71], [0.0, 8.01, 18.71], [-1.88, 1.36, 20.09], [-1.89, 4.05, 19.99], [-0.01, 7.99, 21.4], [1.87, 5.34, 21.37], [-0.01, 5.31, 21.35], [-2.0, 3.85, 22.57], [1.82, 6.63, 22.82], [0.01, 5.28, 24.04], [-1.87, 2.69, 24.12], [-0.04, 7.85, 24.42], [-1.86, 4.28, 24.98], [0.05, 7.12, 36.2], [-0.9, 1.77, 35.96], [1.93, 5.78, 33.9], [-2.79, 3.1, 33.88], [0.04, 7.11, 31.57], [-0.9, 1.77, 31.57], [1.92, 5.78, 29.22], [-2.8, 3.12, 29.29], [0.06, 7.21, 26.79], [-0.87, 1.62, 27.04], [-3.73, 9.78, 36.2], [-4.67, 4.44, 35.96], [-1.84, 8.45, 33.9], [-6.56, 5.77, 33.88], [-3.73, 9.78, 31.57], [-4.68, 4.44, 31.57], [-1.83, 8.43, 29.29], [-6.57, 5.76, 29.29], [-3.7, 9.65, 26.93], [-4.68, 4.37, 27.16], [-1.84, 4.45, 36.2], [0.99, 4.44, 35.96], [0.05, 3.11, 33.9], [-0.9, 5.77, 33.88], [-1.85, 4.44, 31.57], [0.99, 4.44, 31.57], [0.02, 3.1, 29.27], [-0.87, 5.8, 29.32], [-1.8, 4.49, 26.99], [0.86, 4.55, 27.12], [-5.62, 7.12, 36.2], [-2.78, 7.11, 35.96], [-3.73, 5.78, 33.9], [-4.68, 8.44, 33.88], [-5.62, 7.11, 31.57], [-2.79, 7.11, 31.57], [-3.72, 5.77, 29.29], [-4.69, 8.41, 29.26], [-5.65, 7.16, 27.02], [-2.76, 7.06, 27.13]], "largest_force_eV_per_A": 0.029}, "notes_on_the_results": {"warnings": ["LaAlO₃'s bare levels, and so the dipole, are those of its partly filled plane, and may be far from a real surface's. So may the line-up, where the crystals hardly bond."]}, "run_times": ["structure search with the learned potential PET-MAD and D3 (145 atoms): 354 s on 16 vCPUs (AMD EPYC).", "r²SCAN+rVV10 potentials and edges of a bulk crystal in our DFT code (5 atoms): 4 s on 16 vCPUs (AMD EPYC).", "HSE06 band edges of a bulk crystal in our DFT code (5 atoms): 5 s on 16 vCPUs (AMD EPYC).", "r²SCAN+rVV10 relaxation of a slab in our DFT code, 3 runs (40 to 145 atoms): 63 to 869 s each on 16 vCPUs (AMD EPYC).", "r²SCAN+rVV10 single point of a slab in our DFT code, 3 runs (40 to 145 atoms): 35 to 432 s each on 16 vCPUs (AMD EPYC, Intel Xeon)."]}